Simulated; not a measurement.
{"material": "6H SiC(0001)B on P6₃/mmc MoS₂(0001)", "family": "junctions of semiconductors and insulators", "design": {"substrate": "MoS2", "film": "SiC 6H", "fit": 1}, "method": "One abrupt interface between two stoichiometric slabs in vacuum, at 0 K, with the film strained to the substrate. Indices are on the axes of each space group's standard setting. Each crystal was relaxed beforehand in r²SCAN+rVV10 in VASP. The learned potential PET-MAD ranked its faces and endings, and with D3 chose the arrangement, and but for magnetic metals and some other magnets set the film's thinning and inner displacements and each slab's far face, which DFT holds as they are. r²SCAN+rVV10 in our DFT code (PAW, 480 eV, dipole correction) relaxed up to 6 Å on each side of the interface, and the same atoms of each slab alone, for up to three pairs of endings. The values are those of the pair with the highest work of separation less the cost of its two cuts, which is the potential's less what the bare slabs gain in DFT. Band edges are those of the unstrained bulk crystals in HSE06, plus any spin–orbit shift from r²SCAN in VASP, lined up by the atoms' potentials in each slab's middle, and followed to the interface along any field there.", "check_against_measurements": {"summary": "The valence offsets were compared with published measurements on 103 pairs, whatever face was measured, and the conduction offsets on 40, many of them derived from measured gaps. They were 0.91 and 0.93 eV off (root mean square). Half of the valence offsets were within 0.38 eV, but 19 missed by over 1 eV, and the worst by 3.9 eV. Sorted afterwards, those with a face that is said to be made neutral by a partly filled plane, or with a warning of a field, did no better than predicting no change, and those with a gap of over 6 eV were about 1.2 eV off. The work and the dipole are unchecked. About a fifth of the library was added after this comparison: most of its magnets, ordered alloys and semimetals, every crystal of over 24 atoms, and those with Pr, Nd or a noble gas.", "properties": {"valence offset": {"bar": "missed, with a mean error in a change of 0.92 eV, against a bar of 0.35 and 1.76 for predicting no change", "least_change_taken_as_resolved": "0.95 eV"}, "conduction offset": {"bar": "missed, with a mean error in a change of 0.70 eV, against a bar of 0.35 and 1.42 for predicting no change", "least_change_taken_as_resolved": "0.95 eV"}}}, "warnings": ["Nothing tests how far the two crystals would react in time, or whether this interface could be grown. Other faces, endings or oxygen contents can give very different values."], "caution": "Some of these results are doubtful; see the notes after them.", "substrate": {"formula": "MoS2", "space_group": "P6_3/mmc", "lattice_lengths_A": [3.175, 3.175, 12.402], "face": "(0001)", "cells_in_the_ending": 1, "outer_planes_before_relaxing": "S, Mo at 1.6 Å", "on_the_relaxed_bare_face": "each element's outermost atom lies at a depth of 0.0 Å for S and 1.6 Å for Mo", "hse06_gap_eV": 1.45, "r2scan_rvv10_gap_without_spin_orbit_coupling_eV": 1.01, "spin_orbit_coupling_included": true, "bare_ionisation_energy_eV": 5.73, "bare_electron_affinity_eV": 4.29}, "film": {"formula": "SiC", "space_group": "P6_3mc (6H)", "lattice_lengths_A": [3.074, 3.074, 15.086], "face": "(0001)B", "cells_in_the_ending": 4, "outer_planes_before_relaxing": "Si, C₄ at 1.9 Å, Si₄ at 2.5 Å", "on_the_relaxed_bare_face": "each element's outermost atom lies at a depth of 0.0 Å for Si and 0.9 Å for C", "note": "The lattice lengths are the unstrained crystal's, and the bare levels the strained film's.", "hse06_gap_eV": 2.91, "r2scan_rvv10_gap_without_spin_orbit_coupling_eV": 2.36, "spin_orbit_coupling_included": false, "bare_ionisation_energy_eV": 6.23, "bare_electron_affinity_eV": 3.32}, "fit": "4 cells of SiC(0001)B on 4 of MoS₂(0001), with [2-1-10] along [11-20], in 34.9 Å² and 120 atoms; the film is strained by +3.3% and +3.3% in the plane and −0.6% along its normal", "values": {"valence_offset_eV": -0.16, "conduction_offset_eV": 1.3, "work_of_separation_J_per_m2": 0.63, "shortest_distance_across_A": 2.27, "interface_dipole_eV": 0.34, "alignment": "straddling (type I), with the lower conduction edge in MoS₂ and the higher valence edge in MoS₂"}, "standard_errors": {"valence_offset_eV": 0.1, "conduction_offset_eV": 0.1, "interface_dipole_eV": 0.1}, "definitions": {"valence_offset_eV": "The film's valence edge less the substrate's.", "conduction_offset_eV": "The film's conduction edge less the substrate's.", "work_of_separation_J_per_m2": "The energy to part the interface into two relaxed slabs, with the film still strained.", "shortest_distance_across_A": "The shortest distance between an atom of the substrate and one of the film.", "interface_dipole_eV": "How far joining raises the film's levels against the substrate's, from where a common vacuum level puts them.", "standard_errors": "Rough allowances for tied endings, a field in a slab, charge in r²SCAN's bands or a semimetal's gap on the k-mesh. They aren't statistical, and leave out the method's own error."}, "search": ["the learned potential PET-MAD, with D3's dispersion, relaxed 48 placings of 3 pairs of endings, and has a work of separation of 0.84 J/m² for this one", "MoS₂ ends, before relaxing and in one cell of its face, in S, Mo at 1.6 Å", "SiC(0001)B is made neutral by a partly filled outer plane, and ends, before relaxing and in 4 cells of its face, in Si, C₄ at 1.9 Å, Si₄ at 2.5 Å"], "other_endings": ["in the same DFT with SiC ending in another arrangement of the same planes, which ranks 0.29 J/m² behind: valence offset −0.05 eV, conduction offset +1.42 eV, dipole +0.33 eV and work of separation 0.65 J/m², with a bare ionisation energy of 6.11 eV for SiC and Si–S nearest across (its joined cell's furthest atom, of Si, moved 2.10 Å; less sure, for a field in a slab, next to no gap in the joined cell, states deep in a bare slab's gap, a rearranged joined cell and a rearranged bare slab)", "in the same DFT with SiC ending in C₃, Si₄ at 0.6 Å, C₄ at 2.5 Å, which ranks 0.39 J/m² behind: valence offset −1.35 eV, conduction offset +0.11 eV, dipole +0.39 eV and work of separation 0.44 J/m², with a bare ionisation energy of 7.47 eV for SiC and C–S nearest across (its joined cell's furthest atom, of Si, moved 0.28 Å; less sure, for a field in a slab, next to no gap in the joined cell and states deep in a bare slab's gap)"], "bonding": "shortest distance across 2.27 Å (Si–S, the film's atom first); contacts within 1.17 times their covalent radii and 0.7 Å of both atoms' shortest: Si–S 2.9 per nm² at 2.27 Å", "structure": {"cell_A": [[6.35, 0.0, 0.0], [-3.175, 5.499, 0.0], [0.0, 0.0, 60.48]], "symbols": "S Mo S S Mo S S Mo S S Mo S S Mo S S Mo S S Mo S S Mo S S Mo S S Mo S S Mo S S Mo S S Mo S S Mo S S Mo S S Mo S Si Si Si C C C C Si Si Si Si C C C C Si Si Si Si C C C C Si Si Si Si C C C C Si Si Si Si C C C C Si Si Si Si C C C C Si Si Si Si C C C C Si Si Si Si C C C C Si Si Si Si C C C C Si", "substrate_atoms": 48, "positions_from_the_learned_potential_A": [[1.59, 0.92, 7.78], [-0.0, 1.83, 9.33], [1.59, 0.92, 10.89], [-0.0, 1.83, 13.94], [1.59, 0.92, 15.49], [-0.0, 1.83, 17.05], [1.59, 0.92, 20.14], [-0.0, 1.83, 21.7], [1.59, 0.92, 23.25], [1.59, 2.75, 26.26], [3.15, 1.82, 27.83], [1.59, 2.75, 29.4], [-0.0, 3.67, 7.78], [-1.59, 4.58, 9.33], [-0.0, 3.67, 10.89], [-1.59, 4.58, 13.94], [-0.0, 3.67, 15.49], [-1.59, 4.58, 17.05], [-0.0, 3.67, 20.14], [-1.59, 4.58, 21.7], [-0.0, 3.67, 23.25], [3.18, 0.0, 26.26], [1.59, 4.58, 27.82], [3.18, 0.0, 29.39], [4.76, 0.92, 7.78], [3.17, 1.83, 9.33], [4.76, 0.92, 10.89], [3.17, 1.83, 13.94], [4.76, 0.92, 15.49], [3.17, 1.83, 17.05], [4.76, 0.92, 20.14], [3.17, 1.83, 21.7], [4.76, 0.92, 23.25], [-1.58, 2.75, 26.29], [0.04, 1.82, 27.83], [-1.58, 2.75, 29.32], [3.17, 3.67, 7.78], [1.59, 4.58, 9.33], [3.17, 3.67, 10.89], [1.59, 4.58, 13.94], [3.17, 3.67, 15.49], [1.59, 4.58, 17.05], [3.17, 3.67, 20.14], [1.59, 4.58, 21.7], [3.17, 3.67, 23.25], [0.01, 0.0, 26.26], [-1.58, 4.62, 27.83], [0.0, 0.0, 29.39], [0.02, 1.9, 52.7], [1.54, 4.55, 52.7], [-1.52, 4.55, 52.7], [-3.16, 5.5, 52.52], [0.01, 5.43, 52.5], [1.54, 2.78, 52.5], [-1.51, 2.79, 52.5], [0.02, 0.0, 50.54], [3.19, 0.04, 50.65], [1.63, 2.73, 50.65], [4.75, 2.73, 50.65], [0.02, 1.83, 50.02], [3.19, 1.83, 50.0], [1.61, 4.58, 50.02], [-1.57, 4.58, 50.02], [0.02, 1.83, 48.12], [3.19, 1.83, 48.12], [1.6, 4.58, 48.12], [-1.57, 4.58, 48.12], [1.6, 0.91, 47.51], [4.78, 0.91, 47.51], [3.19, 3.66, 47.51], [0.02, 3.66, 47.51], [1.6, 0.91, 45.62], [4.78, 0.91, 45.62], [3.19, 3.66, 45.62], [0.02, 3.66, 45.62], [-3.16, 5.5, 45.02], [0.02, 5.5, 45.02], [1.6, 2.75, 45.02], [-1.57, 2.75, 45.02], [-3.16, 5.5, 43.13], [0.02, 5.5, 43.13], [1.6, 2.75, 43.13], [-1.57, 2.75, 43.13], [1.6, 0.91, 42.51], [4.78, 0.91, 42.51], [3.19, 3.66, 42.51], [0.02, 3.66, 42.51], [1.6, 0.91, 40.62], [4.78, 0.91, 40.62], [3.19, 3.66, 40.62], [0.01, 3.66, 40.62], [0.01, 1.83, 40.02], [3.19, 1.83, 40.02], [1.6, 4.58, 40.02], [-1.57, 4.58, 40.02], [0.01, 1.83, 38.13], [3.19, 1.83, 38.13], [1.6, 4.58, 38.13], [-1.57, 4.58, 38.13], [-3.16, 5.5, 37.53], [0.01, 5.5, 37.53], [1.6, 2.75, 37.53], [-1.57, 2.75, 37.53], [3.18, 5.49, 35.62], [0.02, 5.49, 35.62], [1.6, 2.75, 35.62], [-1.58, 2.75, 35.65], [0.01, 1.83, 35.07], [3.19, 1.83, 35.07], [1.6, 4.58, 34.89], [-1.58, 4.57, 35.07], [0.09, 1.79, 33.19], [3.11, 1.78, 33.19], [1.6, 4.58, 32.85], [-1.58, 4.67, 33.19], [1.6, 0.91, 32.69], [4.77, 1.06, 32.51], [3.31, 3.59, 32.5], [-0.11, 3.59, 32.51], [-1.58, 2.75, 31.59]], "relaxed_positions_A": [[1.59, 0.92, 7.78], [-0.0, 1.83, 9.33], [1.59, 0.92, 10.89], [0.0, 1.83, 13.94], [1.59, 0.92, 15.49], [0.0, 1.83, 17.05], [1.59, 0.92, 20.14], [0.0, 1.83, 21.7], [1.59, 0.92, 23.25], [1.59, 2.75, 26.32], [3.15, 1.82, 27.88], [1.59, 2.75, 29.45], [-0.0, 3.67, 7.78], [-1.59, 4.58, 9.33], [-0.0, 3.67, 10.89], [-1.59, 4.58, 13.94], [0.0, 3.67, 15.49], [-1.59, 4.58, 17.05], [0.0, 3.67, 20.14], [-1.59, 4.58, 21.7], [0.0, 3.67, 23.25], [3.18, 0.0, 26.32], [1.59, 4.58, 27.87], [3.18, -0.0, 29.45], [4.76, 0.92, 7.78], [3.17, 1.83, 9.33], [4.76, 0.92, 10.89], [3.17, 1.83, 13.94], [4.76, 0.92, 15.49], [3.17, 1.83, 17.05], [4.76, 0.92, 20.14], [3.17, 1.83, 21.7], [4.76, 0.92, 23.25], [-1.58, 2.75, 26.35], [0.03, 1.82, 27.88], [-1.58, 2.75, 29.38], [3.17, 3.67, 7.78], [1.59, 4.58, 9.33], [3.17, 3.67, 10.89], [1.59, 4.58, 13.94], [3.17, 3.67, 15.49], [1.59, 4.58, 17.05], [3.17, 3.67, 20.14], [1.59, 4.58, 21.7], [3.17, 3.67, 23.25], [0.01, -0.0, 26.32], [-1.58, 4.61, 27.88], [0.0, -0.0, 29.45], [0.01, 1.9, 52.72], [1.54, 4.55, 52.72], [-1.52, 4.55, 52.72], [-3.17, 5.5, 52.54], [0.01, 5.43, 52.52], [1.54, 2.79, 52.52], [-1.52, 2.79, 52.52], [0.01, 0.0, 50.56], [3.18, 0.04, 50.67], [1.63, 2.73, 50.67], [4.74, 2.73, 50.67], [0.01, 1.83, 50.04], [3.18, 1.83, 50.03], [1.6, 4.59, 50.04], [-1.58, 4.58, 50.04], [0.01, 1.83, 48.14], [3.18, 1.83, 48.14], [1.6, 4.58, 48.14], [-1.58, 4.58, 48.14], [1.6, 0.92, 47.53], [4.77, 0.92, 47.53], [3.18, 3.66, 47.53], [0.01, 3.66, 47.53], [1.6, 0.92, 45.64], [4.77, 0.92, 45.64], [3.18, 3.66, 45.64], [0.01, 3.66, 45.64], [-3.16, 5.5, 45.04], [0.01, 5.5, 45.04], [1.6, 2.75, 45.04], [-1.58, 2.75, 45.04], [-3.16, 5.5, 43.15], [0.01, 5.5, 43.15], [1.6, 2.75, 43.15], [-1.58, 2.75, 43.15], [1.6, 0.92, 42.53], [4.77, 0.92, 42.53], [3.18, 3.66, 42.53], [0.01, 3.66, 42.53], [1.6, 0.92, 40.65], [4.77, 0.92, 40.65], [3.18, 3.66, 40.65], [0.01, 3.66, 40.65], [0.01, 1.83, 40.04], [3.18, 1.83, 40.04], [1.6, 4.58, 40.04], [-1.58, 4.58, 40.04], [0.01, 1.83, 38.15], [3.18, 1.83, 38.15], [1.6, 4.58, 38.15], [-1.58, 4.58, 38.15], [-3.17, 5.5, 37.55], [0.01, 5.5, 37.55], [1.6, 2.75, 37.55], [-1.58, 2.75, 37.55], [3.18, 5.49, 35.64], [0.02, 5.49, 35.64], [1.6, 2.76, 35.64], [-1.58, 2.75, 35.66], [0.0, 1.83, 35.08], [3.19, 1.83, 35.08], [1.6, 4.58, 34.9], [-1.58, 4.58, 35.08], [0.1, 1.78, 33.21], [3.1, 1.78, 33.21], [1.6, 4.58, 32.88], [-1.58, 4.68, 33.21], [1.6, 0.92, 32.64], [4.77, 1.05, 32.51], [3.3, 3.6, 32.51], [-0.11, 3.6, 32.51], [-1.58, 2.75, 31.65]], "largest_force_eV_per_A": 0.021}, "notes_on_the_results": {"warnings": ["The slab of SiC carries a field, by which its levels are put 0.64 eV higher at the interface than in its middle. The values are less sure for that.", "Alone, the slab of SiC has states deep in its gap, as a face that isn't fully reconstructed does. Its bare levels, the dipole and the work may therefore be far from a real surface's, and so may the line-up where the crystals hardly bond.", "The joined cell has next to no gap in r²SCAN, so the offsets depend on how the states there are filled.", "The joined cell has rearranged, moving an atom of Mo in MoS₂ by 1.9 Å and an atom of Si in SiC by 2.1 Å, and another search could end elsewhere.", "Alone, the slab of SiC has rearranged, moving an atom of Si by 2.1 Å, much as in the joined cell. Its bare levels are that slab's, and the work is measured against it."]}, "run_times": ["structure search with the learned potential PET-MAD and D3 (120 atoms): 468 s on 16 vCPUs (AMD EPYC).", "r²SCAN+rVV10 potentials and edges of a bulk crystal in our DFT code, 2 runs (6 to 12 atoms): 5 to 10 s each on 16 vCPUs (AMD EPYC, Intel Xeon).", "HSE06 band edges of a bulk crystal in our DFT code, 2 runs (6 to 12 atoms): 6 to 13 s each on 16 vCPUs (AMD EPYC, Intel Xeon).", "r²SCAN+rVV10 relaxation of a slab in our DFT code, 7 runs (48 to 120 atoms): 38 to 1,389 s each on 16 vCPUs (AMD EPYC).", "r²SCAN+rVV10 single point of a slab in our DFT code, 7 runs (48 to 120 atoms): 19 to 242 s each on 16 vCPUs (AMD EPYC)."]}